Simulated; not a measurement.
{"formula": "KOsF8", "space_group": "P4/nmm", "property": "Bader charges", "method": {"name": "r²SCAN, with Bader's analysis of the density", "program": "our DFT code", "known_error": "In our tests on over 100 crystals, our DFT code's and VASP's mean charges of an element differed by 0.01 e in the median, and by about 0.3 e at most, in perchlorates, where our DFT code's match a calculation with all the electrons."}, "notes": ["A Bader charge is not an oxidation state: in a salt it's usually smaller, and in an alloy it also counts how the atoms share the space.", "Our own script averages the atoms' charges, and gives any maximum of the density on a bond between two like atoms of a non-metal or metalloid to those atoms.", "The values leave out spin–orbit coupling.", "The remaining notes are on the crystal's structure and ground state.", "The magnetic orders were compared without spin–orbit coupling, which is strong on Os, and can change which is lowest.", "r²SCAN can choose the wrong magnetic order, or give one to a crystal that really has none."], "caution": "The crystal's structure or ground state is in some doubt; see the notes after the results.", "values": {"mean_charges_e": {"K": 0.94, "Os": 3.24, "F": -0.52}, "mean_basin_volumes_Å3": {"K": 19.8, "Os": 8.2, "F": 13.1}}, "structure": {"origin_choice": 2, "cell": {"a": 7.34, "c": 4.931}, "sites": [["K", "2a", 0.75, 0.25, 0], ["Os", "2c", 0.25, 0.25, 0.3884], ["F", "8i", 0.25, 0.0303, 0.5896], ["F", "8j", 0.0955, 0.0955, 0.1787]], "relaxed_in": "r²SCAN", "starting_structure": "a guess, made by putting other elements into another crystal's structure, and relaxing or resizing it with learned potentials"}, "ground_state": {"method": "r²SCAN", "program": "our DFT code", "energy_above_hull_meV_per_atom": 0, "magnetic_order": "antiferromagnetic"}, "notes_on_the_results": {"notes": ["The remaining notes are on the crystal's structure and ground state.", "Without a U, the gap in r²SCAN of a compound with moments on an open d shell can be several times too narrow."]}, "run_times": {"this_property": ["Our DFT code, r²SCAN single point with Bader charges (40 atoms, 72 k-points, spin-polarised): 37 s on 16 vCPUs (Intel Xeon)."]}}